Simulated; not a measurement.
{"material": "amorphous As₂₆S₇₄", "family": "chalcogenide glasses", "design": {"Ge": 0, "As": 26, "Sb": 0, "Si": 0, "Ga": 0, "chalcogens": {"S": 100}}, "nominal_atomic_percent": {"As": 26, "S": 74.0}, "method": "One small cell of this glass, which a learned potential quenched from the melt. r²SCAN-D3 in the DFT code relaxed the atoms without spin, in a cell whose volume the potential had set, and HSE06 was run on the result. A gap lies between a cell's highest filled and lowest empty levels at Γ. The gap without tail states leaves about four orbitals per hundred atoms out of each band. The formation energy is from the elements' crystals, with no correction. The quench is many orders of magnitude faster than any real melt's, and the glass has no hydrogen or pores, so a deposited film may be denser or lighter. This composition may crystallise or unmix when it is really melted. In tests r²SCAN-D3 lowered the potential's resting cells by 20 to 75 meV/atom, so the potential's structures are approximate.", "check_against_measurements": "None of these values has been checked against measurements.", "atoms_in_the_cell": {"As": 20, "S": 58}, "shows_crystalline_order": false, "formation_energy_ev_per_atom": -0.001, "r2scan_gap_ev": 1.664, "r2scan_gap_without_tail_states_ev": 2.18, "hse06_gap_ev": 2.339, "hse06_gap_without_tail_states_ev": 2.875, "relaxation": {"converged": true, "steps": 48, "energy_change_ev": -2.47, "largest_force_left_ev_per_angstrom": 0.058}, "structure_from_the_learned_potential": {"cubic_cell_side_angstrom": 12.874, "positions_angstrom": {"As": [[2.354, 8.481, 5.698], [2.678, 8.304, 9.111], [3.113, 2.322, 7.964], [2.977, 11.985, 12.637], [4.294, 10.994, 2.903], [0.511, 1.271, 9.363], [4.991, 3.19, 12.675], [7.4, 0.928, 11.37], [12.673, 9.722, 3.825], [7.698, 10.02, 0.303], [10.54, 5.839, 9.981], [10.562, 3.584, 4.111], [7.892, 10.181, 10.657], [10.436, 9.278, 8.252], [1.105, 6.211, 10.852], [10.476, 12.558, 9.009], [9.663, 3.455, 11.798], [1.144, 3.989, 4.135], [4.495, 3.686, 4.395], [8.613, 6.469, 7.178]], "S": [[1.911, 0.42, 7.807], [3.822, 4.988, 2.652], [2.681, 2.347, 4.362], [1.793, 5.197, 6.009], [7.945, 5.356, 5.247], [5.358, 12.45, 7.073], [6.683, 6.045, 8.339], [8.985, 12.292, 7.289], [12.669, 12.706, 12.812], [2.394, 8.179, 3.417], [10.618, 7.214, 3.257], [11.918, 10.98, 8.261], [10.533, 10.475, 4.135], [1.959, 10.37, 9.832], [2.877, 10.722, 5.822], [11.532, 1.445, 8.06], [5.619, 5.367, 12.868], [6.118, 7.97, 8.743], [6.446, 10.74, 3.676], [8.813, 5.511, 11.408], [12.403, 2.783, 5.154], [5.677, 5.617, 2.013], [4.937, 11.482, 0.771], [8.61, 11.971, 1.105], [12.13, 2.706, 1.236], [12.733, 10.857, 0.775], [9.866, 4.81, 8.059], [0.517, 1.114, 1.397], [0.158, 6.603, 1.116], [4.422, 1.647, 9.746], [9.534, 8.747, 0.628], [0.411, 11.84, 4.454], [11.639, 4.024, 10.806], [4.309, 8.714, 2.916], [3.049, 7.357, 11.133], [10.44, 2.178, 2.28], [8.514, 10.314, 7.456], [1.438, 3.336, 9.098], [3.819, 5.223, 6.012], [9.197, 2.284, 5.396], [8.64, 2.326, 10.086], [12.567, 7.459, 12.162], [7.032, 2.268, 0.302], [5.377, 0.499, 5.24], [9.961, 9.257, 10.501], [11.287, 12.377, 4.347], [0.087, 8.668, 5.801], [3.708, 11.045, 10.672], [7.624, 3.484, 5.96], [0.64, 7.306, 8.923], [6.611, 8.294, 10.718], [4.698, 10.528, 6.794], [9.274, 12.828, 12.251], [8.91, 8.0, 2.469], [6.989, 12.621, 4.187], [11.246, 5.873, 1.83], [5.079, 3.493, 10.423], [1.829, 10.195, 0.625]]}}, "structure_relaxed_by_dft": {"cubic_cell_side_angstrom": 12.874, "positions_angstrom": {"As": [[2.462, 8.304, 5.987], [2.929, 9.046, 9.828], [2.736, 2.573, 7.664], [3.199, 11.922, 0.833], [4.978, 10.349, 3.497], [0.269, 1.388, 8.973], [4.606, 2.695, 12.158], [7.329, 0.719, 11.336], [12.703, 9.901, 3.764], [7.808, 9.669, 0.393], [10.706, 5.803, 10.134], [10.549, 3.317, 3.894], [7.905, 10.007, 10.755], [10.537, 9.379, 8.274], [1.298, 6.636, 11.121], [10.107, 12.755, 9.025], [9.33, 3.601, 11.982], [1.159, 3.809, 3.762], [4.443, 3.619, 3.31], [8.596, 6.564, 7.476]], "S": [[1.435, 0.823, 7.084], [3.565, 5.086, 1.768], [2.78, 2.186, 3.678], [2.099, 4.91, 5.556], [8.208, 5.773, 5.352], [5.087, 12.865, 6.613], [6.634, 6.001, 8.477], [9.021, 12.248, 7.085], [0.324, 0.207, 12.417], [2.857, 8.163, 3.745], [10.766, 7.344, 3.424], [11.755, 11.183, 8.693], [10.707, 10.587, 4.578], [2.056, 11.062, 10.53], [2.678, 10.512, 6.697], [11.103, 1.664, 8.074], [5.36, 4.818, 11.896], [5.89, 7.873, 8.785], [7.233, 10.426, 3.752], [8.831, 5.725, 11.378], [12.466, 2.785, 5.023], [5.387, 5.573, 0.945], [4.743, 10.331, 1.234], [8.392, 11.765, 1.05], [11.494, 2.529, 1.063], [12.639, 11.367, 0.442], [9.934, 4.901, 8.146], [0.49, 1.699, 0.988], [0.525, 7.272, 1.364], [3.539, 1.203, 9.313], [9.726, 8.52, 0.622], [0.476, 12.041, 4.086], [11.396, 3.841, 11.066], [4.912, 8.106, 3.813], [3.144, 7.792, 11.718], [10.36, 1.56, 2.482], [8.514, 10.346, 7.577], [0.97, 3.538, 8.772], [4.127, 4.955, 5.156], [9.187, 2.581, 5.565], [8.28, 2.476, 10.295], [12.569, 7.693, 12.403], [6.319, 1.609, 0.313], [5.609, 0.326, 4.587], [9.758, 8.775, 10.348], [11.637, 12.344, 5.255], [0.283, 8.676, 5.791], [3.74, 11.755, 11.436], [7.562, 3.847, 5.342], [0.973, 7.97, 9.306], [6.256, 8.4, 10.748], [4.706, 10.916, 7.049], [9.231, 12.827, 12.39], [9.139, 7.311, 2.215], [7.45, 12.501, 4.186], [12.137, 6.092, 2.448], [5.1, 2.365, 9.968], [1.566, 10.39, 0.999]]}}, "run_times": ["a learned potential's quench at 0.5 K/ps in LAMMPS, 4 melts to a run, 4 runs (400 atoms): 4,756 to 5,339 s each on 4 vCPUs (AMD EPYC).", "a learned potential's quench of 6 small cells in LAMMPS (78 atoms): 179 s on 4 vCPUs (Intel Xeon).", "r²SCAN-D3 relaxation, 6 runs (77 to 78 atoms): 71 to 403 s each on 16 vCPUs (AMD EPYC, Intel Xeon).", "r²SCAN-D3 single point, 6 runs (77 to 78 atoms): 5 to 17 s each on 16 vCPUs (AMD EPYC, Intel Xeon).", "HSE06 single point, 6 runs (77 to 78 atoms): 16 to 35 s each on 16 vCPUs (AMD EPYC, Intel Xeon)."]}